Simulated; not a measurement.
{"material": "F-43m ZnTe(110) on F-43m CdSe(110)", "family": "junctions of semiconductors and insulators", "design": {"substrate": "CdSe F-43m", "film": "ZnTe", "fit": 1}, "method": "One abrupt interface between two stoichiometric slabs in vacuum, at 0 K, with the film strained to the substrate. Indices are on the axes of each space group's standard setting. Each crystal was relaxed beforehand in r²SCAN+rVV10 in VASP. The learned potential PET-MAD ranked its faces and endings, and with D3 chose the arrangement, and but for magnetic metals and some other magnets set the film's thinning and inner displacements and each slab's far face, which DFT holds as they are. r²SCAN+rVV10 in our DFT code (PAW, 480 eV, dipole correction) relaxed up to 6 Å on each side of the interface, and the same atoms of each slab alone, for up to three pairs of endings. The values are those of the pair with the highest work of separation less the cost of its two cuts, which is the potential's less what the bare slabs gain in DFT. Band edges are those of the unstrained bulk crystals in HSE06, plus any spin–orbit shift from r²SCAN in VASP, lined up by the atoms' potentials in each slab's middle, and followed to the interface along any field there.", "check_against_measurements": {"summary": "The valence offsets were compared with published measurements on 103 pairs, whatever face was measured, and the conduction offsets on 40, many of them derived from measured gaps. They were 0.91 and 0.93 eV off (root mean square). Half of the valence offsets were within 0.38 eV, but 19 missed by over 1 eV, and the worst by 3.9 eV. Sorted afterwards, those with a face that is said to be made neutral by a partly filled plane, or with a warning of a field, did no better than predicting no change, and those with a gap of over 6 eV were about 1.2 eV off. The work and the dipole are unchecked. About a fifth of the library was added after this comparison: most of its magnets, ordered alloys and semimetals, every crystal of over 24 atoms, and those with Pr, Nd or a noble gas.", "properties": {"valence offset": {"bar": "missed, with a mean error in a change of 0.92 eV, against a bar of 0.35 and 1.76 for predicting no change", "least_change_taken_as_resolved": "0.95 eV"}, "conduction offset": {"bar": "missed, with a mean error in a change of 0.70 eV, against a bar of 0.35 and 1.42 for predicting no change", "least_change_taken_as_resolved": "0.95 eV"}}}, "known_limit": "Our DFT code often warns that a k-mesh, which is shifted off Γ, lacks the crystal's symmetry. For 107 bulk crystals with that warning, the HSE06 gaps were within 0.1 eV of VASP's. Its effect on the slabs is untested.", "warnings": ["Nothing tests how far the two crystals would react in time, or whether this interface could be grown. Other faces, endings or oxygen contents can give very different values."], "substrate": {"formula": "CdSe", "space_group": "F-43m", "lattice_lengths_A": [6.111, 6.111, 6.111], "face": "(110)", "cells_in_the_ending": 1, "outer_planes_before_relaxing": "CdSe, CdSe at 2.2 Å", "on_the_relaxed_bare_face": "each element's outermost atom lies at a depth of 0.0 Å for Se and 0.7 Å for Cd", "hse06_gap_eV": 1.39, "r2scan_rvv10_gap_without_spin_orbit_coupling_eV": 1.01, "spin_orbit_coupling_included": true, "bare_ionisation_energy_eV": 6.18, "bare_electron_affinity_eV": 4.79}, "film": {"formula": "ZnTe", "space_group": "F-43m", "lattice_lengths_A": [6.085, 6.085, 6.085], "face": "(110)", "cells_in_the_ending": 1, "outer_planes_before_relaxing": "ZnTe, ZnTe at 2.2 Å", "on_the_relaxed_bare_face": "each element's outermost atom lies at a depth of 0.0 Å for Te and 0.7 Å for Zn", "note": "The lattice lengths are the unstrained crystal's, and the bare levels the strained film's.", "hse06_gap_eV": 2.03, "r2scan_rvv10_gap_without_spin_orbit_coupling_eV": 1.83, "spin_orbit_coupling_included": true, "bare_ionisation_energy_eV": 5.37, "bare_electron_affinity_eV": 3.34}, "fit": "1 cell of ZnTe(110) on 1 of CdSe(110), with [1-10] along [1-10], in 26.4 Å² and 40 atoms; the film is strained by +0.4% and +0.4% in the plane and −0.2% along its normal", "values": {"valence_offset_eV": 0.82, "conduction_offset_eV": 1.47, "work_of_separation_J_per_m2": 0.94, "shortest_distance_across_A": 2.45, "interface_dipole_eV": 0.01, "alignment": "staggered (type II), with the lower conduction edge in CdSe and the higher valence edge in ZnTe"}, "standard_errors": {}, "definitions": {"valence_offset_eV": "The film's valence edge less the substrate's.", "conduction_offset_eV": "The film's conduction edge less the substrate's.", "work_of_separation_J_per_m2": "The energy to part the interface into two relaxed slabs, with the film still strained.", "shortest_distance_across_A": "The shortest distance between an atom of the substrate and one of the film.", "interface_dipole_eV": "How far joining raises the film's levels against the substrate's, from where a common vacuum level puts them."}, "search": ["the learned potential PET-MAD, with D3's dispersion, relaxed 32 placings, and has a work of separation of 0.98 J/m² for this one", "CdSe ends, before relaxing and in one cell of its face, in CdSe, CdSe at 2.2 Å", "ZnTe ends, before relaxing and in one cell of its face, in ZnTe, ZnTe at 2.2 Å"], "other_endings": [], "bonding": "shortest distance across 2.45 Å (Zn–Se, the film's atom first); contacts within 1.17 times their covalent radii and 0.7 Å of both atoms' shortest: Zn–Se 3.8 per nm² at 2.45 Å, Te–Cd 3.8 per nm² at 2.80 Å", "structure": {"cell_A": [[4.321, 0.0, 0.0], [0.0, 6.111, 0.0], [0.0, 0.0, 56.0]], "symbols": "Cd Se Cd Se Cd Se Cd Se Cd Se Cd Se Cd Se Cd Se Cd Se Cd Se Cd Se Zn Te Zn Te Zn Te Zn Te Zn Te Zn Te Zn Te Zn Te Zn Te", "substrate_atoms": 22, "positions_from_the_learned_potential_A": [[0.0, 0.48, 8.13], [2.17, 1.69, 7.4], [2.17, 3.07, 9.62], [0.0, 4.6, 9.79], [0.01, 0.04, 11.95], [2.16, 1.57, 11.86], [2.16, 3.06, 14.05], [0.0, 4.58, 14.05], [0.0, 0.0, 16.21], [2.16, 1.53, 16.21], [2.16, 3.06, 18.37], [0.0, 4.58, 18.37], [0.0, 0.0, 20.53], [2.16, 1.53, 20.53], [2.16, 3.06, 22.69], [0.0, 4.58, 22.69], [4.31, 0.02, 24.83], [2.15, 1.54, 24.87], [2.14, 3.08, 27.02], [4.3, 4.6, 26.98], [4.29, 0.0, 29.14], [2.13, 1.54, 29.19], [2.11, 3.31, 47.88], [4.27, 4.52, 48.6], [4.28, 5.89, 46.36], [2.11, 1.31, 46.25], [2.12, 2.86, 44.11], [4.28, 4.38, 44.15], [4.28, 5.9, 42.0], [2.12, 1.31, 42.0], [2.12, 2.85, 39.85], [4.28, 4.37, 39.85], [4.28, 5.9, 37.7], [2.12, 1.31, 37.7], [2.12, 2.84, 35.55], [4.28, 4.36, 35.57], [4.28, 5.91, 33.44], [2.12, 1.31, 33.4], [2.13, 2.86, 31.25], [4.29, 4.36, 31.33]], "relaxed_positions_A": [[0.0, 0.48, 8.13], [2.17, 1.69, 7.4], [2.17, 3.07, 9.62], [0.0, 4.6, 9.79], [0.01, 0.04, 11.95], [2.16, 1.57, 11.86], [2.16, 3.06, 14.05], [0.0, 4.58, 14.05], [0.0, 0.0, 16.21], [2.16, 1.53, 16.21], [2.16, 3.06, 18.37], [0.0, 4.58, 18.37], [0.0, 0.0, 20.53], [2.16, 1.53, 20.53], [2.16, 3.06, 22.69], [0.0, 4.58, 22.69], [4.31, 0.02, 24.83], [2.15, 1.54, 24.87], [2.14, 3.08, 27.02], [4.3, 4.6, 26.98], [4.29, 0.0, 29.14], [2.13, 1.54, 29.19], [2.11, 3.31, 47.88], [4.27, 4.52, 48.6], [4.28, 5.89, 46.36], [2.11, 1.31, 46.25], [2.12, 2.86, 44.11], [4.28, 4.38, 44.15], [4.28, 5.9, 42.0], [2.12, 1.31, 42.0], [2.12, 2.85, 39.85], [4.28, 4.37, 39.85], [4.28, 5.9, 37.7], [2.12, 1.31, 37.7], [2.12, 2.84, 35.55], [4.28, 4.36, 35.57], [4.28, 5.91, 33.44], [2.12, 1.31, 33.4], [2.13, 2.86, 31.25], [4.29, 4.36, 31.33]], "largest_force_eV_per_A": 0.069}, "run_times": ["structure search with the learned potential PET-MAD and D3 (40 atoms): 128 s on 16 vCPUs (AMD EPYC).", "r²SCAN+rVV10 potentials and edges of a bulk crystal in our DFT code, 2 runs (2 atoms): 4 to 6 s each on 16 vCPUs (AMD EPYC, Intel Xeon).", "HSE06 band edges of a bulk crystal in our DFT code, 2 runs (2 atoms): 11 to 26 s each on 16 vCPUs (Intel Xeon).", "r²SCAN+rVV10 relaxation of a slab in our DFT code, 3 runs (18 to 40 atoms): 23 to 42 s each on 16 vCPUs (AMD EPYC).", "r²SCAN+rVV10 single point of a slab in our DFT code, 3 runs (18 to 40 atoms): 10 to 46 s each on 16 vCPUs (AMD EPYC)."]}